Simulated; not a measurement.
{"formula": "La2PdGe", "space_group": "Amm2", "property": "Bader charges", "method": {"name": "r²SCAN, with Bader's analysis of the density", "program": "our DFT code", "known_error": "In our tests on over 100 crystals, our DFT code's and VASP's mean charges of an element differed by 0.01 e in the median, and by about 0.3 e at most, in perchlorates, where our DFT code's match a calculation with all the electrons."}, "notes": ["A Bader charge is not an oxidation state: in a salt it's usually smaller, and in an alloy it also counts how the atoms share the space.", "Our own script averages the atoms' charges, and gives any maximum of the density on a bond between two like atoms of a non-metal or metalloid to those atoms.", "Electrons between the atoms, as in an electride, count as an atom's unless the density has a maximum there."], "values": {"mean_charges_e": {"La": 1.41, "Pd": -1.36, "Ge": -1.45}, "mean_basin_volumes_Å3": {"La": 24.4, "Pd": 28.9, "Ge": 29.4}}, "structure": {"cell": {"a": 4.44, "b": 4.215, "c": 11.454}, "sites": [["La", "2a", 0, 0, 0], ["La", "2b", 0.5, 0, 0.2711], ["Pd", "2a", 0, 0, 0.714], ["Ge", "2b", 0.5, 0, 0.5593]], "relaxed_in": "r²SCAN", "starting_structure": "a guess, made by putting other elements into a known structure and scaling its cell"}, "ground_state": {"method": "r²SCAN", "program": "our DFT code", "energy_above_hull_meV_per_atom": 33, "magnetic_order": "none"}, "run_times": {"this_property": ["Our DFT code, r²SCAN single point with Bader charges (4 atoms, 1,944 k-points): 53 s on 4 vCPUs (AMD EPYC)."]}}